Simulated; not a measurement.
{"material": "C222₁ Y₃TaO₇(110) on Pmn2₁ AgCu₂PS₄(010)", "family": "junctions of semiconductors and insulators", "design": {"substrate": "AgCu2PS4", "film": "Y3TaO7", "fit": 1}, "method": "One abrupt interface between two stoichiometric slabs in vacuum, at 0 K, with the film strained to the substrate. Indices are on the axes of each space group's standard setting. Each crystal was relaxed beforehand in r²SCAN+rVV10 in VASP. The learned potential PET-MAD ranked its faces and endings, and with D3 chose the arrangement, and but for magnetic metals and some other magnets set the film's thinning and inner displacements and each slab's far face, which DFT holds as they are. r²SCAN+rVV10 in our DFT code (PAW, 480 eV, dipole correction) relaxed up to 6 Å on each side of the interface, and the same atoms of each slab alone, for up to three pairs of endings. The values are those of the pair with the highest work of separation less the cost of its two cuts, which is the potential's less what the bare slabs gain in DFT. Band edges are those of the unstrained bulk crystals in HSE06, plus any spin–orbit shift from r²SCAN in VASP, lined up by the atoms' potentials in each slab's middle, and followed to the interface along any field there.", "check_against_measurements": {"summary": "The valence offsets were compared with published measurements on 103 pairs, whatever face was measured, and the conduction offsets on 40, many of them derived from measured gaps. They were 0.91 and 0.93 eV off (root mean square). Half of the valence offsets were within 0.38 eV, but 19 missed by over 1 eV, and the worst by 3.9 eV. Sorted afterwards, those with a face that is said to be made neutral by a partly filled plane, or with a warning of a field, did no better than predicting no change, and those with a gap of over 6 eV were about 1.2 eV off. The work and the dipole are unchecked. About a fifth of the library was added after this comparison: most of its magnets, ordered alloys and semimetals, every crystal of over 24 atoms, and those with Pr, Nd or a noble gas.", "properties": {"valence offset": {"bar": "missed, with a mean error in a change of 0.92 eV, against a bar of 0.35 and 1.76 for predicting no change", "least_change_taken_as_resolved": "0.95 eV"}, "conduction offset": {"bar": "missed, with a mean error in a change of 0.70 eV, against a bar of 0.35 and 1.42 for predicting no change", "least_change_taken_as_resolved": "0.95 eV"}}}, "warnings": ["Nothing tests how far the two crystals would react in time, or whether this interface could be grown. Other faces, endings or oxygen contents can give very different values."], "caution": "Some of these results are doubtful; see the notes after them.", "substrate": {"formula": "AgCu2PS4", "space_group": "Pmn2_1", "lattice_lengths_A": [7.581, 6.244, 6.148], "face": "(010)", "cells_in_the_ending": 1, "outer_planes_before_relaxing": "Cu₂S₂, PS at 0.8 Å, AgS at 1.2 Å, AgS at 3.0 Å", "on_the_relaxed_bare_face": "each element's outermost atom lies at a depth of 0.0 Å for S, 0.8 Å for Cu, 0.9 Å for P and 1.2 Å for Ag", "hse06_gap_eV": 2.49, "r2scan_rvv10_gap_without_spin_orbit_coupling_eV": 1.58, "spin_orbit_coupling_included": true, "bare_ionisation_energy_eV": 5.96, "bare_electron_affinity_eV": 3.46}, "film": {"formula": "Y3TaO7", "space_group": "C222_1", "lattice_lengths_A": [7.451, 10.467, 7.424], "face": "(110)", "cells_in_the_ending": 1, "outer_planes_before_relaxing": "O₃, Y₂ at 0.9 Å, Y₂ at 1.2 Å, O₃ at 1.9 Å (the cut goes through a plane of O₄, and leaves it partly filled, with O₃)", "on_the_relaxed_bare_face": "each element's outermost atom lies at a depth of 0.0 Å for O, 0.7 Å for Y and 4.0 Å for Ta", "note": "The lattice lengths are the unstrained crystal's, and the bare levels the strained film's.", "hse06_gap_eV": 5.07, "r2scan_rvv10_gap_without_spin_orbit_coupling_eV": 4.06, "spin_orbit_coupling_included": true, "bare_ionisation_energy_eV": 7.28, "bare_electron_affinity_eV": 2.21}, "fit": "1 cell of Y₃TaO₇(110) on 1 of AgCu₂PS₄(010), with [1-10] along [001], in 46.6 Å² and 114 atoms; the film is strained by +2.1% and −4.3% in the plane and +0.6% along its normal", "values": {"valence_offset_eV": -2.43, "conduction_offset_eV": 0.14, "work_of_separation_J_per_m2": 1.0, "shortest_distance_across_A": 1.99, "interface_dipole_eV": -1.1, "alignment": "between types I and II, as the two conduction edges are nearly level"}, "standard_errors": {}, "definitions": {"valence_offset_eV": "The film's valence edge less the substrate's.", "conduction_offset_eV": "The film's conduction edge less the substrate's.", "work_of_separation_J_per_m2": "The energy to part the interface into two relaxed slabs, with the film still strained.", "shortest_distance_across_A": "The shortest distance between an atom of the substrate and one of the film.", "interface_dipole_eV": "How far joining raises the film's levels against the substrate's, from where a common vacuum level puts them."}, "search": ["the learned potential PET-MAD, with D3's dispersion, relaxed 32 placings of 2 pairs of endings, and has a work of separation of 1.06 J/m² for this one", "AgCu₂PS₄ ends, before relaxing and in one cell of its face, in Cu₂S₂, PS at 0.8 Å, AgS at 1.2 Å, AgS at 3.0 Å", "Y₃TaO₇ ends, before relaxing and in one cell of its face, in O₃, Y₂ at 0.9 Å, Y₂ at 1.2 Å, O₃ at 1.9 Å (the cut goes through a plane of O₄, and leaves it partly filled, with O₃)", "Y₃TaO₇ is chiral, and the search may have laid it in either hand"], "other_endings": ["in the same DFT with Y₃TaO₇ ending in O, O₃ at 1.5 Å, Y₂Ta₂ at 1.9 Å, O₃ at 2.3 Å (the cut goes through a plane of O₂, and leaves it partly filled, with O), which ranks 0.30 J/m² behind: valence offset −2.02 eV, conduction offset +0.55 eV, dipole −0.19 eV and work of separation 0.70 J/m², with a bare ionisation energy of 7.78 eV for Y₃TaO₇ and O–Cu nearest across (its joined cell's furthest atom, of O, moved 0.94 Å; less sure, for a rearranged bare slab)"], "bonding": "shortest distance across 1.99 Å (O–Cu, the film's atom first); contacts within 1.17 times their covalent radii and 0.7 Å of both atoms' shortest: O–Cu 4.3 per nm² at 1.99–2.03 Å, Y–S 4.3 per nm² at 2.83–2.94 Å", "structure": {"cell_A": [[6.148, 0.0, 0.0], [0.0, 7.581, 0.0], [0.0, 0.0, 50.4]], "symbols": "S S Cu Cu S P Ag S S Ag P S Cu Cu S S S S Cu Cu S P Ag S S Ag P S Cu Cu S S S S Cu Cu S P Ag S S Ag P S Cu Cu S S O O O O Ta Y Y Ta O O O O O O O Y Y Y Y O O O O O O O Ta Y Y Ta O O O O O O O Y Y Y Y O O O O O O O Ta Y Y Ta O O O O O O O Y Y Y Y O O O", "substrate_atoms": 48, "positions_from_the_learned_potential_A": [[5.33, 2.13, 7.21], [5.33, 5.48, 7.22], [3.26, 1.99, 8.01], [3.26, 5.6, 8.01], [2.01, 3.8, 7.72], [6.1, 3.8, 8.11], [6.08, 0.01, 8.45], [2.46, 0.01, 8.63], [5.62, 3.79, 10.18], [3.07, 3.79, 10.18], [3.05, 0.0, 10.63], [5.11, 7.58, 10.82], [0.01, 1.93, 11.35], [0.01, 5.64, 11.35], [2.28, 1.7, 11.52], [2.28, 5.89, 11.52], [5.36, 2.12, 13.51], [5.36, 5.47, 13.51], [3.1, 1.88, 13.66], [3.1, 5.71, 13.66], [2.03, 3.79, 14.25], [6.12, 3.79, 14.46], [0.01, 0.0, 14.7], [2.51, 0.0, 14.81], [5.58, 3.79, 16.46], [3.09, 3.79, 16.56], [3.05, 0.0, 16.81], [5.11, 0.0, 17.01], [0.03, 1.92, 17.61], [0.03, 5.67, 17.61], [2.29, 1.68, 17.75], [2.29, 5.91, 17.75], [5.39, 2.12, 19.76], [5.37, 5.42, 19.77], [3.14, 1.93, 19.86], [3.11, 5.7, 19.87], [2.08, 3.8, 20.55], [0.02, 3.77, 20.75], [0.08, 7.55, 20.85], [2.57, 0.03, 20.95], [5.65, 3.75, 22.77], [3.17, 3.66, 22.86], [3.1, 7.56, 22.94], [5.15, 7.57, 23.14], [0.03, 1.86, 23.94], [6.15, 5.66, 23.86], [2.32, 1.55, 24.01], [2.29, 5.89, 23.82], [3.61, 0.82, 43.19], [0.76, 4.08, 42.48], [3.01, 5.7, 42.09], [0.73, 7.31, 42.43], [2.58, 0.05, 41.9], [5.57, 1.67, 41.99], [5.37, 5.64, 41.89], [2.45, 3.84, 41.71], [4.23, 3.46, 42.22], [1.88, 1.93, 41.38], [4.5, 7.57, 41.03], [2.47, 4.0, 39.83], [2.26, 7.43, 39.83], [5.57, 2.09, 39.81], [5.63, 5.47, 39.72], [1.49, 1.89, 39.07], [4.43, 7.55, 38.86], [4.6, 3.76, 38.6], [1.4, 5.74, 38.63], [3.48, 1.84, 37.96], [3.42, 5.7, 37.93], [0.64, 3.58, 37.72], [0.67, 0.25, 37.67], [4.71, 3.97, 36.25], [0.95, 5.68, 36.12], [4.73, 7.32, 36.11], [0.44, 7.58, 35.74], [3.72, 1.85, 35.75], [3.3, 5.64, 35.72], [0.44, 3.79, 35.73], [2.3, 3.53, 35.36], [6.08, 1.89, 35.35], [2.31, 0.18, 35.22], [0.21, 4.04, 33.8], [0.24, 7.37, 33.75], [3.6, 1.91, 33.54], [3.55, 5.66, 33.5], [5.65, 1.91, 32.89], [2.46, 7.58, 32.79], [2.55, 3.79, 32.57], [5.51, 5.7, 32.47], [1.46, 1.87, 31.86], [1.41, 5.7, 31.82], [4.77, 3.58, 31.62], [4.8, 0.25, 31.56], [2.68, 3.99, 30.13], [5.05, 5.68, 30.01], [2.65, 7.36, 30.1], [4.5, 7.58, 29.64], [1.69, 1.85, 29.63], [1.27, 5.7, 29.63], [4.55, 3.77, 29.65], [0.28, 3.55, 29.13], [4.05, 1.9, 29.3], [0.22, 0.21, 29.16], [4.29, 4.04, 27.72], [4.25, 7.41, 27.6], [1.64, 1.67, 27.44], [1.55, 5.86, 27.48], [3.54, 2.14, 26.61], [0.23, 0.01, 26.8], [0.49, 3.81, 26.72], [3.48, 5.59, 26.36], [5.58, 1.98, 25.87], [5.6, 5.61, 25.76], [2.43, 3.78, 25.77]], "relaxed_positions_A": [[5.33, 2.13, 7.21], [5.33, 5.48, 7.22], [3.26, 1.99, 8.01], [3.26, 5.6, 8.01], [2.01, 3.8, 7.72], [6.1, 3.8, 8.11], [6.08, 0.01, 8.45], [2.46, 0.01, 8.63], [5.62, 3.79, 10.18], [3.07, 3.79, 10.18], [3.05, 0.0, 10.63], [5.11, 7.58, 10.82], [0.01, 1.93, 11.35], [0.01, 5.64, 11.35], [2.28, 1.7, 11.52], [2.28, 5.89, 11.52], [5.36, 2.12, 13.51], [5.36, 5.47, 13.51], [3.1, 1.88, 13.66], [3.1, 5.71, 13.66], [2.03, 3.79, 14.25], [6.12, 3.79, 14.46], [0.01, 0.0, 14.7], [2.51, 0.0, 14.81], [5.58, 3.79, 16.46], [3.09, 3.79, 16.56], [3.05, 0.0, 16.81], [5.11, 0.0, 17.01], [0.03, 1.92, 17.61], [0.03, 5.67, 17.61], [2.29, 1.68, 17.75], [2.29, 5.91, 17.75], [5.39, 2.11, 19.76], [5.37, 5.45, 19.77], [3.14, 1.94, 19.88], [3.12, 5.7, 19.88], [2.06, 3.81, 20.53], [-0.0, 3.78, 20.74], [0.05, 7.56, 20.89], [2.54, 0.04, 20.96], [5.63, 3.75, 22.76], [3.14, 3.66, 22.83], [3.06, 7.56, 22.96], [5.11, 7.58, 23.18], [0.02, 1.87, 23.95], [6.13, 5.65, 23.86], [2.29, 1.57, 24.02], [2.26, 5.88, 23.83], [3.62, 0.81, 43.2], [0.77, 4.08, 42.49], [3.02, 5.7, 42.1], [0.74, 7.31, 42.44], [2.59, 0.05, 41.91], [5.58, 1.67, 42.0], [5.38, 5.64, 41.9], [2.46, 3.84, 41.72], [4.24, 3.46, 42.23], [1.89, 1.93, 41.39], [4.51, 7.57, 41.04], [2.48, 4.0, 39.84], [2.27, 7.43, 39.84], [5.58, 2.08, 39.82], [5.64, 5.47, 39.73], [1.49, 1.89, 39.08], [4.44, 7.55, 38.87], [4.61, 3.76, 38.61], [1.4, 5.74, 38.64], [3.49, 1.84, 37.97], [3.43, 5.69, 37.94], [0.65, 3.58, 37.73], [0.68, 0.24, 37.68], [4.72, 3.97, 36.26], [0.96, 5.68, 36.13], [4.73, 7.32, 36.12], [0.45, 7.58, 35.75], [3.73, 1.85, 35.76], [3.31, 5.64, 35.73], [0.45, 3.79, 35.74], [2.31, 3.52, 35.37], [6.09, 1.89, 35.36], [2.32, 0.18, 35.23], [0.22, 4.04, 33.81], [0.24, 7.37, 33.76], [3.61, 1.9, 33.55], [3.56, 5.66, 33.51], [5.66, 1.91, 32.9], [2.47, 7.58, 32.8], [2.56, 3.79, 32.58], [5.52, 5.7, 32.48], [1.47, 1.87, 31.87], [1.42, 5.69, 31.83], [4.78, 3.58, 31.63], [4.81, 0.24, 31.57], [2.68, 3.98, 30.14], [5.06, 5.68, 30.02], [2.67, 7.35, 30.11], [4.51, 7.58, 29.65], [1.71, 1.84, 29.64], [1.27, 5.69, 29.64], [4.56, 3.77, 29.66], [0.29, 3.54, 29.15], [4.06, 1.9, 29.31], [0.23, 0.21, 29.17], [4.3, 4.04, 27.73], [4.26, 7.4, 27.62], [1.65, 1.68, 27.46], [1.57, 5.85, 27.49], [3.55, 2.14, 26.62], [0.25, 0.01, 26.82], [0.5, 3.81, 26.73], [3.49, 5.59, 26.36], [5.59, 1.97, 25.89], [5.61, 5.61, 25.78], [2.44, 3.78, 25.78]], "largest_force_eV_per_A": 0.077}, "notes_on_the_results": {"warnings": ["Y₃TaO₇'s bare levels, and so the dipole, are those of its partly filled plane, and may be far from a real surface's. So may the line-up, where the crystals hardly bond."]}, "run_times": ["structure search with the learned potential PET-MAD and D3 (114 atoms): 435 s on 16 vCPUs (AMD EPYC).", "r²SCAN+rVV10 potentials and edges of a bulk crystal in our DFT code, 2 runs (16 to 22 atoms): 9 to 15 s each on 16 vCPUs (AMD EPYC).", "HSE06 band edges of a bulk crystal in our DFT code (16 atoms): 15 s on 16 vCPUs (AMD EPYC).", "HSE06 band edges of a bulk crystal in our DFT code (22 atoms): 13 s on 60 vCPUs (AMD EPYC).", "r²SCAN+rVV10 relaxation of a slab in our DFT code, 5 runs (48 to 114 atoms): 41 to 282 s each on 16 vCPUs (AMD EPYC, Intel Xeon).", "r²SCAN+rVV10 single point of a slab in our DFT code, 5 runs (48 to 114 atoms): 33 to 261 s each on 16 vCPUs (AMD EPYC, Intel Xeon)."]}